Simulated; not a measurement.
{"property": "energy of slip along a plane", "host": "Pt3Ti", "host_structure": "L1₂", "slip": "slip by 1/2[1 -1 0] on (1 1 1)", "series": ["The slip by 1/2[1 -1 0] on (1 1 1) in L1₂ crystals", "Slip in L1₂ Pt3Ti"], "definition": "It's the generalised stacking-fault energy: the excess over the perfect crystal, for each unit of area, as the crystal above a plane slips on that below. Its highest value is the unstable fault energy, and isn't a dislocation's Peierls barrier. On the straight path the atoms and the cell relax only along the normal. On the free path they also relax sideways, at right angles to the vector. No atom relaxes along the vector, and the plane keeps its smallest cell, so a lower route may exist. Where the plane has unlike gaps between its layers of atoms, the curve is for one of them, which the structure shows.", "method": "r²SCAN, with plane waves and PAW, in a leaning periodic cell of 40 atoms with no vacuum, and one slip plane in its 23 Å. The learned potential PET-MAD mapped 121 shifts, up to 1.0 Å to either side of the straight path. Its lowest route gave the free path's starts. The plane waves faded out smoothly about a cutoff of 570 eV, with Gaussian smearing of 0.2 eV, and energies are taken to zero width. It was relaxed on 6×6×1 k-points, and its energy is on 10×10×2. The DFT code's search for lower electronic states ran on each final structure, on the coarser mesh, and included magnetic ones. PBEsol, RPBE and LDA repeated the highest points and the end as single points on r²SCAN's structures, at 330, 330 and 330 eV. The structures were scaled by 0.995 for PBEsol, 1.013 for RPBE and 0.988 for LDA, which brings the pure host to that functional's own volume. There is no spin–orbit coupling, and no vibration or temperature. Neighbours are listed out to 3.38 Å, or to 1.22 times the nearest one's distance if that is more.", "known_errors": "The energy of slip hasn't been checked against measurements. Cells half as long again moved six curves' tops by 0.3% on average. A search on a wider grid, with about four times the points, found no lower unbroken path for any of 20 curves drawn at random.", "geometry_r2SCAN": {"vector_in_the_printed_cells_ang": [-1.386, 2.401, 0.0], "its_length_ang": 2.773, "gap_between_the_atomic_planes_ang": 2.264}, "straight_path": {"highest_energy_mJ_per_m2": {"r2SCAN": 774, "PBEsol": 850, "RPBE": 707, "LDA": 869}, "agreement": "The methods agree on the sign. They span 162, or 20% of their mean size.", "its_share_of_the_vector": 0.54, "steepest_slope_r2SCAN_GPa": 10.27, "curve_r2SCAN": {"share_of_the_vector": [0.1, 0.2, 0.3, 0.4, 0.5, 0.54, 0.6, 0.7, 0.8, 0.9, 1.0], "energy_mJ_per_m2": [131, 404, 620, 729, 771, 774, 764, 705, 586, 441, 370], "restoring_stress_GPa": [8.6, 9.65, 5.73, 2.57, 0.63, -0.04, -1.13, -3.31, -5.32, -4.74, 0.0], "expansion_along_the_normal_ang": [0.02, 0.08, 0.15, 0.2, 0.22, 0.22, 0.22, 0.19, 0.14, 0.09, 0.07], "shortest_distance_across_the_plane_ang": ["Pt–Ti 2.65", "Pt–Ti 2.59", "Pt–Ti 2.57", "Pt–Ti 2.55", "Pt–Ti 2.56", "Pt–Ti 2.56", "Ti–Pt 2.58", "Pt–Ti 2.61", "Ti–Pt 2.65", "Pt–Ti 2.72", "Pt–Pt 2.78"]}, "at_the_highest_point_r2SCAN": {"on_the_coarser_mesh_mJ_per_m2": 760, "nearest_inequivalent_atoms": [{"element": "Pt", "height_ang": -1.24, "neighbours_ang": "1 Ti at 2.636, 1 Pt at 2.675, 2 Pt at 2.758, 4 Pt at 2.774, 2 Ti at 2.773, 1 Pt at 3.283, 1 Ti at 3.359", "bader_charge_e": -0.55}, {"element": "Pt", "height_ang": -1.22, "neighbours_ang": "1 Ti at 2.649, 1 Pt at 2.675, 1 Pt at 2.761, 5 Pt at 2.773, 2 Ti at 2.773, 1 Pt at 3.257, 1 Pt at 3.278", "bader_charge_e": -0.49}, {"element": "Ti", "height_ang": -1.22, "neighbours_ang": "1 Pt at 2.564, 1 Pt at 2.765, 8 Pt at 2.774, 1 Ti at 3.250, 1 Pt at 3.359", "bader_charge_e": 1.67}, {"element": "Pt", "height_ang": -1.12, "neighbours_ang": "1 Ti at 2.564, 1 Ti at 2.726, 4 Pt at 2.775, 2 Ti at 2.774, 1 Pt at 2.840, 1 Pt at 2.848, 1 Pt at 3.110, 1 Pt at 3.278", "bader_charge_e": -0.72}, {"element": "Pt", "height_ang": 1.22, "neighbours_ang": "1 Ti at 2.564, 1 Ti at 2.726, 4 Pt at 2.775, 2 Ti at 2.774, 1 Pt at 2.840, 1 Pt at 2.848, 1 Pt at 3.110, 1 Pt at 3.278", "bader_charge_e": -0.72}, {"element": "Pt", "height_ang": 1.31, "neighbours_ang": "1 Ti at 2.649, 1 Pt at 2.675, 1 Pt at 2.761, 5 Pt at 2.773, 2 Ti at 2.773, 1 Pt at 3.257, 1 Pt at 3.278", "bader_charge_e": -0.48}], "cell_ang": [[5.545, 0.0, 0.0], [2.773, 4.802, 0.0], [-0.749, -1.905, 22.858]], "atoms_ang": ["Pt 4.159 4.002 1.098", "Pt 5.545 1.601 1.098", "Pt 6.932 4.002 1.099", "Ti 2.773 1.601 1.097", "Pt 4.159 0.800 3.358", "Pt 2.773 3.202 3.358", "Pt 1.386 0.800 3.358", "Ti 5.545 3.202 3.393", "Pt 6.932 2.401 5.617", "Pt 2.773 0.000 5.619", "Pt 4.159 2.401 5.613", "Ti 5.545 0.000 5.630", "Pt 4.159 4.002 7.866", "Pt 5.545 1.601 7.871", "Pt 6.932 4.002 7.881", "Ti 2.773 1.601 8.020", "Pt 4.159 0.800 10.226", "Pt 2.773 3.202 10.130", "Pt 1.386 0.800 10.114", "Ti 5.545 3.202 10.135", "Pt 6.183 3.698 12.568", "Pt 2.024 1.297 12.664", "Pt 3.410 3.698 12.680", "Ti 4.797 1.297 12.659", "Pt 0.638 0.496 14.928", "Pt 4.797 2.897 14.923", "Pt 3.410 0.496 14.913", "Ti 2.024 2.897 14.774", "Pt 3.410 2.097 17.177", "Pt 4.797 -0.304 17.176", "Pt 6.183 2.097 17.181", "Ti 2.024 -0.304 17.164", "Pt 3.410 -1.105 19.436", "Pt 2.024 1.297 19.436", "Pt 0.638 -1.105 19.436", "Ti 4.797 1.297 19.401", "Pt 0.638 0.496 21.696", "Pt 4.797 2.897 21.696", "Pt 3.410 0.496 21.696", "Ti 2.024 2.897 21.697"]}}, "free_path": {"highest_energy_mJ_per_m2": {"r2SCAN": 687, "PBEsol": 725, "RPBE": 617, "LDA": 746}, "agreement": "The methods agree on the sign. They span 129, or 19% of their mean size.", "its_share_of_the_vector": 0.66, "curve_r2SCAN": {"share_of_the_vector": [0.1, 0.2, 0.3, 0.4, 0.5, 0.6, 0.66, 0.7, 0.8, 0.9, 1.0], "energy_mJ_per_m2": [125, 340, 442, 487, 565, 665, 687, 675, 560, 372, 265], "restoring_stress_GPa": [7.86, 5.99, 1.95, 1.84, 3.64, 2.74, 0.05, -1.95, -5.94, -6.58, 0.0], "expansion_along_the_normal_ang": [0.02, 0.06, 0.08, 0.08, 0.09, 0.13, 0.16, 0.16, 0.14, 0.09, 0.06], "move_to_the_side_ang": [-0.06, -0.23, -0.45, -0.6, -0.64, -0.51, -0.36, -0.26, -0.06, 0.09, 0.14], "shortest_distance_across_the_plane_ang": ["Ti–Pt 2.67", "Ti–Pt 2.67", "Ti–Pt 2.72", "Ti–Pt 2.75", "Ti–Pt 2.75", "Ti–Pt 2.71", "Pt–Ti 2.67", "Pt–Ti 2.64", "Ti–Pt 2.62", "Ti–Pt 2.63", "Ti–Pt 2.74"]}, "at_the_highest_point_r2SCAN": {"on_the_coarser_mesh_mJ_per_m2": 669, "nearest_inequivalent_atoms": [{"element": "Ti", "height_ang": -1.21, "neighbours_ang": "1 Pt at 2.666, 1 Pt at 2.684, 1 Pt at 2.732, 1 Pt at 2.757, 4 Pt at 2.771, 1 Pt at 2.783, 1 Pt at 2.814, 1 Ti at 3.042", "bader_charge_e": 1.65}, {"element": "Pt", "height_ang": -1.18, "neighbours_ang": "1 Ti at 2.614, 1 Pt at 2.741, 1 Pt at 2.753, 1 Pt at 2.759, 1 Pt at 2.768, 2 Ti at 2.773, 1 Pt at 2.780, 1 Pt at 2.787, 1 Pt at 2.809, 1 Pt at 2.971", "bader_charge_e": -0.55}, {"element": "Pt", "height_ang": -1.16, "neighbours_ang": "1 Ti at 2.645, 1 Ti at 2.732, 1 Pt at 2.754, 1 Pt at 2.759, 4 Pt at 2.774, 1 Pt at 2.787, 1 Ti at 2.814, 1 Pt at 2.915, 1 Pt at 3.269", "bader_charge_e": -0.49}, {"element": "Pt", "height_ang": -1.07, "neighbours_ang": "1 Ti at 2.666, 1 Ti at 2.731, 1 Pt at 2.741, 1 Ti at 2.769, 2 Pt at 2.775, 1 Ti at 2.783, 1 Pt at 2.802, 1 Pt at 2.809, 1 Pt at 2.825, 1 Pt at 2.860, 1 Pt at 3.269", "bader_charge_e": -0.69}, {"element": "Pt", "height_ang": 1.21, "neighbours_ang": "1 Ti at 2.666, 1 Ti at 2.730, 1 Pt at 2.741, 1 Ti at 2.768, 2 Pt at 2.774, 1 Ti at 2.784, 1 Pt at 2.802, 1 Pt at 2.809, 1 Pt at 2.825, 1 Pt at 2.859, 1 Pt at 3.269", "bader_charge_e": -0.69}, {"element": "Pt", "height_ang": 1.29, "neighbours_ang": "1 Ti at 2.645, 1 Ti at 2.734, 1 Pt at 2.753, 1 Pt at 2.759, 4 Pt at 2.773, 1 Pt at 2.786, 1 Ti at 2.813, 1 Pt at 2.915, 1 Pt at 3.269", "bader_charge_e": -0.49}], "cell_ang": [[5.545, 0.0, 0.0], [2.773, 4.802, 0.0], [-0.603, -1.437, 22.797]], "atoms_ang": ["Pt 4.159 4.002 1.062", "Pt 5.546 1.601 1.063", "Pt 6.931 4.002 1.061", "Ti 2.773 1.601 1.054", "Pt 4.157 0.799 3.321", "Pt 2.770 3.200 3.321", "Pt 1.386 0.800 3.324", "Ti 5.545 3.201 3.362", "Pt 6.934 2.403 5.585", "Pt 2.774 0.001 5.583", "Pt 4.161 2.402 5.573", "Ti 5.549 0.002 5.580", "Pt 4.157 4.001 7.832", "Pt 5.521 1.587 7.827", "Pt 6.921 3.996 7.848", "Ti 2.782 1.606 7.999", "Pt 4.217 0.834 10.190", "Pt 2.783 3.207 10.104", "Pt 1.410 0.814 10.079", "Ti 5.596 3.231 10.053", "Pt 3.497 -0.670 12.470", "Pt 2.158 1.758 12.555", "Pt 0.758 -0.651 12.581", "Ti 4.891 1.735 12.606", "Pt 0.785 0.965 14.828", "Pt 4.966 3.379 14.833", "Pt 3.565 0.970 14.811", "Ti 2.159 3.360 14.661", "Pt 3.553 2.563 17.074", "Pt 4.940 0.163 17.076", "Pt 6.326 2.564 17.086", "Ti 2.165 0.162 17.080", "Pt 3.557 -0.636 19.339", "Pt 2.172 1.766 19.338", "Pt 0.783 -0.637 19.336", "Ti 4.942 1.765 19.298", "Pt 0.783 0.964 21.597", "Pt 4.941 3.365 21.597", "Pt 3.555 0.964 21.599", "Ti 2.169 3.365 21.605"]}}, "energy_at_the_straight_path's_end_mJ_per_m2": {"r2SCAN": 370, "PBEsol": 372, "RPBE": 334, "LDA": 376}, "perfect_crystal_r2SCAN": {"space_group": "Pm-3m (221)", "unstrained_cell_to_which_the_indices_refer": {"a_ang": 3.921, "b_ang": 3.921, "c_ang": 3.921, "alpha": 90.0, "beta": 90.0, "gamma": 90.0}, "bulk_modulus_at_fixed_shape_and_sites_GPa": 258, "atoms": [{"element": "Pt", "neighbours_ang": "8 Pt at 2.773, 4 Ti at 2.773", "bader_charge_e": -0.57}, {"element": "Ti", "neighbours_ang": "12 Pt at 2.773", "bader_charge_e": 1.7}]}, "run_times": ["r²SCAN relaxation of the perfect crystal, in the DFT code (4 atoms): 29 s on 8 vCPUs (AMD EPYC).", "a search of paths of slip on the learned potential PET-MAD (24 atoms): 39 s on 16 vCPUs (Intel Xeon).", "r²SCAN single points of the perfect crystal, in the DFT code (40 atoms): 1,397 s on 8 vCPUs (Intel Xeon).", "r²SCAN relaxations and single points along a slip, in the DFT code, 23 runs (40 atoms): 464 to 1,998 s each on 16 vCPUs (AMD EPYC, AMD EPYC 9755, Intel Xeon, Intel Xeon 6975P-C, Intel Xeon Platinum 8488C).", "PBEsol search for the perfect crystal's volume, in the DFT code (4 atoms): 9 s on 8 vCPUs (Intel Xeon).", "PBEsol single points on r²SCAN's structures, in the DFT code (40 atoms): 686 s on 16 vCPUs (Intel Xeon).", "RPBE search for the perfect crystal's volume, in the DFT code (4 atoms): 10 s on 8 vCPUs (Intel Xeon).", "RPBE single points on r²SCAN's structures, in the DFT code (40 atoms): 385 s on 16 vCPUs (AMD EPYC).", "LDA search for the perfect crystal's volume, in the DFT code (4 atoms): 8 s on 8 vCPUs (Intel Xeon).", "LDA single points on r²SCAN's structures, in the DFT code (40 atoms): 683 s on 16 vCPUs (Intel Xeon Platinum 8488C)."]}